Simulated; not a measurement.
{"series": "Diffusion of Cl in place of Rh, with one Rh vacancy, along grain boundaries of RhAl (CsCl type)", "what_changes": "the boundary", "about": "These values are gathered from the members' own records, and the series may have further members that aren't given here. A pair of members is compared in the methods that have both. The methods disagree on it if two put it in opposite orders, each by more than any stated margin, and it's otherwise too close to tell if one is within that margin. Signs are counted likewise. A percentage is null where the mean size is within the margin. Agreement between methods doesn't show that they're right.", "quantities": [{"quantity": "migration barrier in the easiest direction, in eV", "methods_and_checks": ["r²SCAN forms and saddles in the DFT code, from a learned potential's search, with the other methods as single points on those structures, scaled to their own lattices. They're at 0 K, with one defect in a small periodic cell. Each migration barrier counts from the lowest state in its own cell, so a boundary that binds the mover can have a higher one than the crystal and still carry more. A migration barrier leaves out the cost of forming the defect. Antisites weren't sought beside a guest, while one of the host's own defects stands for any small group that was found with that atom less or more. Too few measurements could be compared to pass or fail our migration barriers in conducting compounds. The mean error of r²SCAN was 1.56 eV for 3 loosely measured activation energies of guests in films of TiN (205% of their size, with all of ours too high). Such measurements disagree widely, and a film may have open gaps between its grains."], "members": [{"member": "Σ3 (112)[1-10] symmetric tilt boundary", "r²SCAN": 3.7, "PBEsol": 3.65, "RPBE": 3.43}, {"member": "Σ5 (310)[001] symmetric tilt boundary", "r²SCAN": 2.13, "PBEsol": 2.07, "RPBE": 1.91}, {"member": "Σ3 (111)[1-10] symmetric tilt boundary", "note": "For Cl in place of Rh, with one Rh vacancy, at the boundary: its route along [1-10] passes a form with an atom on another element's site, and such routes weren't sought systematically.", "r²SCAN": 1.91, "PBEsol": 1.99, "RPBE": 1.65}], "agreement": {"margin": 0.05, "all methods": {"on_each_member's_sign": {"agree": 3, "disagree": 0}, "on_each_pair's_order": {"agree": 3, "disagree": 0}}, "PBEsol against r²SCAN": {"on_each_member's_sign": {"agree": 3, "disagree": 0}, "on_each_pair's_order": {"agree": 3, "disagree": 0}, "mean_difference": -0.01, "mean_absolute_difference_as_percent_of_the_mean_size": 2.5, "mean_absolute_difference_in_changes_between_members_as_percent_of_their_mean_size": 7.8}, "RPBE against r²SCAN": {"on_each_member's_sign": {"agree": 3, "disagree": 0}, "on_each_pair's_order": {"agree": 3, "disagree": 0}, "mean_difference": -0.25, "mean_absolute_difference_as_percent_of_the_mean_size": 9.7, "mean_absolute_difference_in_changes_between_members_as_percent_of_their_mean_size": 2.8}}}, {"quantity": "segregation energy of the lowest state, in eV (negative where it's bound)", "methods_and_checks": ["r²SCAN forms and saddles in the DFT code, from a learned potential's search, with the other methods as single points on those structures, scaled to their own lattices. They're at 0 K, with one defect in a small periodic cell. Each migration barrier counts from the lowest state in its own cell, so a boundary that binds the mover can have a higher one than the crystal and still carry more. A migration barrier leaves out the cost of forming the defect. Antisites weren't sought beside a guest, while one of the host's own defects stands for any small group that was found with that atom less or more. Too few measurements could be compared to pass or fail our migration barriers in conducting compounds. The mean error of r²SCAN was 1.56 eV for 3 loosely measured activation energies of guests in films of TiN (205% of their size, with all of ours too high). Such measurements disagree widely, and a film may have open gaps between its grains. The perfect crystal's energy, from which a segregation energy counts, is corrected to a cell of 432 sites, by r²SCAN's change there, in every method. "], "members": [{"member": "Σ3 (112)[1-10] symmetric tilt boundary", "r²SCAN": -1.66, "PBEsol": -1.59, "RPBE": -1.49}, {"member": "Σ5 (310)[001] symmetric tilt boundary", "r²SCAN": -2.19, "PBEsol": -2.11, "RPBE": -1.93}, {"member": "Σ3 (111)[1-10] symmetric tilt boundary", "note": "For Cl in place of Rh, with one Rh vacancy, at the boundary: its route along [1-10] passes a form with an atom on another element's site, and such routes weren't sought systematically.", "r²SCAN": -1.49, "PBEsol": -1.57, "RPBE": -1.31}], "agreement": {"margin": 0.05, "all methods": {"on_each_member's_sign": {"agree": 3, "disagree": 0}, "on_each_pair's_order": {"agree": 2, "disagree": 0, "too_close_to_tell": 1}}, "PBEsol against r²SCAN": {"on_each_member's_sign": {"agree": 3, "disagree": 0}, "on_each_pair's_order": {"agree": 2, "disagree": 0, "too_close_to_tell": 1}, "mean_difference": 0.0233, "mean_absolute_difference_as_percent_of_the_mean_size": 4.3, "mean_absolute_difference_in_changes_between_members_as_percent_of_their_mean_size": 22.9}, "RPBE against r²SCAN": {"on_each_member's_sign": {"agree": 3, "disagree": 0}, "on_each_pair's_order": {"agree": 3, "disagree": 0}, "mean_difference": 0.203, "mean_absolute_difference_as_percent_of_the_mean_size": 11.4, "mean_absolute_difference_in_changes_between_members_as_percent_of_their_mean_size": 12.9}}}, {"quantity": "migration barrier in the easiest direction less the perfect crystal's, in eV", "methods_and_checks": ["r²SCAN forms and saddles in the DFT code, from a learned potential's search, with the other methods as single points on those structures, scaled to their own lattices. They're at 0 K, with one defect in a small periodic cell. Each migration barrier counts from the lowest state in its own cell, so a boundary that binds the mover can have a higher one than the crystal and still carry more. A migration barrier leaves out the cost of forming the defect. Antisites weren't sought beside a guest, while one of the host's own defects stands for any small group that was found with that atom less or more. Too few measurements could be compared to pass or fail our migration barriers in conducting compounds. The mean error of r²SCAN was 1.56 eV for 3 loosely measured activation energies of guests in films of TiN (205% of their size, with all of ours too high). Such measurements disagree widely, and a film may have open gaps between its grains."], "members": [{"member": "Σ3 (112)[1-10] symmetric tilt boundary", "r²SCAN": -0.11, "PBEsol": -0.06, "RPBE": 0.04}, {"member": "Σ5 (310)[001] symmetric tilt boundary", "r²SCAN": -1.69, "PBEsol": -1.63, "RPBE": -1.47}, {"member": "Σ3 (111)[1-10] symmetric tilt boundary", "note": "For Cl in place of Rh, with one Rh vacancy, at the boundary: its route along [1-10] passes a form with an atom on another element's site, and such routes weren't sought systematically.", "r²SCAN": -1.91, "PBEsol": -1.71, "RPBE": -1.74}], "agreement": {"margin": 0.05, "all methods": {"on_each_member's_sign": {"agree": 2, "disagree": 0, "too_close_to_tell": 1}, "on_each_pair's_order": {"agree": 3, "disagree": 0}}, "PBEsol against r²SCAN": {"on_each_member's_sign": {"agree": 3, "disagree": 0}, "on_each_pair's_order": {"agree": 3, "disagree": 0}, "mean_difference": 0.103, "mean_absolute_difference_as_percent_of_the_mean_size": 8.4, "mean_absolute_difference_in_changes_between_members_as_percent_of_their_mean_size": 8.3}, "RPBE against r²SCAN": {"on_each_member's_sign": {"agree": 2, "disagree": 0, "too_close_to_tell": 1}, "on_each_pair's_order": {"agree": 3, "disagree": 0}, "mean_difference": 0.18, "mean_absolute_difference_as_percent_of_the_mean_size": 14.6, "mean_absolute_difference_in_changes_between_members_as_percent_of_their_mean_size": 3.9}}}, {"quantity": "activation energy of that mover's dilute flux in the easiest direction less the perfect crystal's, in eV (with the segregation energy counted)", "methods_and_checks": ["r²SCAN forms and saddles in the DFT code, from a learned potential's search, with the other methods as single points on those structures, scaled to their own lattices. They're at 0 K, with one defect in a small periodic cell. Each migration barrier counts from the lowest state in its own cell, so a boundary that binds the mover can have a higher one than the crystal and still carry more. A migration barrier leaves out the cost of forming the defect. Antisites weren't sought beside a guest, while one of the host's own defects stands for any small group that was found with that atom less or more. Too few measurements could be compared to pass or fail our migration barriers in conducting compounds. The mean error of r²SCAN was 1.56 eV for 3 loosely measured activation energies of guests in films of TiN (205% of their size, with all of ours too high). Such measurements disagree widely, and a film may have open gaps between its grains. The perfect crystal's energy, from which a segregation energy counts, is corrected to a cell of 432 sites, by r²SCAN's change there, in every method. "], "members": [{"member": "Σ3 (112)[1-10] symmetric tilt boundary", "r²SCAN": -1.77, "PBEsol": -1.65, "RPBE": -1.46}, {"member": "Σ5 (310)[001] symmetric tilt boundary", "r²SCAN": -3.88, "PBEsol": -3.74, "RPBE": -3.4}, {"member": "Σ3 (111)[1-10] symmetric tilt boundary", "note": "For Cl in place of Rh, with one Rh vacancy, at the boundary: its route along [1-10] passes a form with an atom on another element's site, and such routes weren't sought systematically.", "r²SCAN": -3.4, "PBEsol": -3.29, "RPBE": -3.05}], "agreement": {"margin": 0.05, "all methods": {"on_each_member's_sign": {"agree": 3, "disagree": 0}, "on_each_pair's_order": {"agree": 3, "disagree": 0}}, "PBEsol against r²SCAN": {"on_each_member's_sign": {"agree": 3, "disagree": 0}, "on_each_pair's_order": {"agree": 3, "disagree": 0}, "mean_difference": 0.123, "mean_absolute_difference_as_percent_of_the_mean_size": 4.1, "mean_absolute_difference_in_changes_between_members_as_percent_of_their_mean_size": 1.4}, "RPBE against r²SCAN": {"on_each_member's_sign": {"agree": 3, "disagree": 0}, "on_each_pair's_order": {"agree": 3, "disagree": 0}, "mean_difference": 0.38, "mean_absolute_difference_as_percent_of_the_mean_size": 12.6, "mean_absolute_difference_in_changes_between_members_as_percent_of_their_mean_size": 8.1}}}]}